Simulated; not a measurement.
{"property": "the binding of an adsorbed atom to a step, and its effect on the step's energy", "crystal": "fcc Cu", "terrace": "(111)", "step": "the B step (close-packed, with a triangular microfacet)", "guest": "F", "series": ["Adsorbed atoms at the B step (close-packed, with a triangular microfacet) on Cu(111), by the guest", "F adsorbed at steps, by the surface and its step"], "method": "Plane-wave PAW DFT in VASP 6.6.1, in r²SCAN+rVV10, PBEsol and RPBE, with the datasets F and Cu (made for PBE), a cutoff of 400 eV and 0.3 eV of first-order Methfessel–Paxton smearing, from which the energies are extrapolated to none. In rVV10, b is 11.95. PBEsol relaxed the atoms, keeping their symmetry, until no force passed 0.019 eV/Å, with rough real-space projectors and 8 k-points in the whole zone. Each method's energy is a single point on that structure, stretched to the method's own bulk lattice, on 18 k-points in PBEsol and as dense a mesh in the others. The runs have no spin. There is no spin–orbit, zero-point or thermal term. No reconstruction was tried, though some real faces and edges have one. The slab is a (332) vicinal face of 81 atoms, about 5 layers thick with its lowest 39 atoms held, whose terraces are 11.7 Å wide. It has one guest in each 7.6 Å along the steps. All sites share that cell and k-mesh, and the single points have a dipole correction.", "definitions": "The guest was relaxed from 4 hollow, bridge and top sites in the terrace's middle, and from 7 at the step: the hollows beside its edge or its foot, which is the lower terrace's first bare row, and the edge's bridges and tops. Starts that ended alike are listed once, and one that slid to a repeat of a terrace's site nearer to a step is left out, though it can lie lower. Up to three sites at each place, within 0.15 eV of its lowest, then had each method's single point. No vibrations were calculated, so some sites may be saddles. Sites under the surface, at kinks or in place of a host's atom weren't tried, and may lie lower. The binding is the lowest energy in the terrace's middle less the lowest at the step, so a positive one means that the guest gathers at steps. The ratio of occupancies is the Boltzmann factor of that alone, for dilute guests in equilibrium. The change in the step's energy is for moving one guest from the terraces to each 7.6 Å of step. Distances are PBEsol's, with the edge and the terrace's plane taken at the unrelaxed sites, and neighbours' coordinates are along the step, across it towards the lower terrace, and up from the terrace. A change in the work function is from the clean slab's, is converged only to about 0.04 eV, and is left out where a run's density hadn't settled enough for that.", "known_errors": "This method missed our check against 30 observations of whether a guest gathers at steps, which asked it to beat always guessing steps. The sign of r²SCAN+rVV10's binding was right in 27 of the 29 that it was run on, and PBEsol's and RPBE's in 28 of 30, exactly as many as by that guess. Every wrong sign was that of a binding within about 0.06 eV of zero, and r²SCAN+rVV10's for Fe in Pt compared unlike magnetic states. The test is weak: only two of the observed guests stay on terraces, several were seen as rows and not as single atoms, and it doesn't test the binding's size. Those counts are for our usual k-mesh. On a denser one, r²SCAN+rVV10's binding of S on Cu(100) goes from just under zero to 0.02 eV, which makes that sign wrong too. The cell's size is the largest numerical error that we found. In PBEsol tests of guests on Cu, Mo and Ru, terraces about 1.5 times as wide moved the binding by 0.01 to 0.12 eV, which is 5 to 40% of those over 0.1 eV. From five to seven layers, that of Cu in Mo ranged from 0.30 to 0.35 eV. From five to eight, that of In in Cu fell from 0.13 to 0.09 eV, though on a denser k-mesh only from 0.11 to 0.10. Denser meshes moved four guests' bindings by at most 0.02 eV (17%), but that of S on a thinner slab of Cu(100) from 0.03 to 0.06 eV. For 40 guests on Cu and Ag that we chose for their sensitivity to the mesh, one 1.4 times as dense each way as our usual one moved the bindings by a median of 0.03 eV and by at most 0.05 eV, and those over 0.1 eV by 4 to 30%. On Al, a mesh 1.7 times as dense each way as our usual one moved them by up to 0.05 eV, which took that of Ag from 0.25 to 0.20 eV (20%). Relaxing in each method moved those of In and O on Cu, which have no spin, by under 0.01 eV (5%). In r²SCAN+rVV10 it lowered that of Mo in Cu, whose moment differs between methods, by 0.03 eV (19%). Randomly moved starts found no lower site in four cases.", "binding_to_the_step_eV": {"r²SCAN+rVV10": 0.28, "PBEsol": 0.32, "RPBE": 0.34}, "agreement": "The methods agree on its sign, and their range is 18% of their mean.", "lowest_at_the_step": {"r²SCAN+rVV10": "site 4", "PBEsol": "site 4", "RPBE": "site 4"}, "check_of_the_k_mesh": "On the relaxations' mesh, which is about 1.5 times as coarse each way, PBEsol's binding changes by +13 meV (4%), and its energies relative to the terrace by up to 13 meV.", "log10_of_the_ratio_of_the_best_step_site's_occupancy_to_the_best_terrace_site's": {"25 °C": {"r²SCAN+rVV10": 4.7, "PBEsol": 5.4, "RPBE": 5.7}, "200 °C": {"r²SCAN+rVV10": 3.0, "PBEsol": 3.4, "RPBE": 3.6}, "400 °C": {"r²SCAN+rVV10": 2.1, "PBEsol": 2.4, "RPBE": 2.5}}, "change_in_the_step's_energy_at_this_coverage_meV_per_ang": {"r²SCAN+rVV10": -37, "PBEsol": -42, "RPBE": -43}, "clean_step_energy_from_thicker_slabs_meV_per_ang": {"r²SCAN+rVV10": 125, "PBEsol": 119, "RPBE": 84}, "sites": [{"site": 1, "place": "on the terrace, in an fcc hollow", "nearest_atoms": "3 Cu of the terrace at 2.06 Å", "above_the_terrace's_plane_ang": 1.38, "energy_relative_to_the_lowest_on_the_terrace_eV": {"r²SCAN+rVV10": 0.0, "PBEsol": 0.0, "RPBE": 0.0}, "neighbours_from_the_guest_ang": ["Cu 0.00 -1.52 -1.39", "Cu 1.32 0.76 -1.40", "Cu -1.32 0.76 -1.40", "Cu 2.55 -1.47 -1.45", "Cu -2.55 -1.47 -1.45", "Cu 0.00 2.93 -1.48"]}, {"site": 2, "place": "on the terrace, in an hcp hollow", "nearest_atoms": "3 Cu of the terrace at 2.07 to 2.08 Å", "above_the_terrace's_plane_ang": 1.42, "energy_relative_to_the_lowest_on_the_terrace_eV": {"r²SCAN+rVV10": 0.05, "PBEsol": 0.03, "RPBE": 0.03}}, {"site": 3, "place": "on the terrace", "nearest_atoms": "1 Cu of the terrace at 1.84 Å", "above_the_terrace's_plane_ang": 1.84, "energy_above_this_place's_lowest_in_the_relaxations_eV": {"PBEsol": 0.52}}, {"site": 4, "place": "at the step", "nearest_atoms": "2 Cu of the edge at 1.94 Å", "beyond_the_edge_ang": 0.54, "above_the_edge_ang": 1.27, "energy_relative_to_the_lowest_on_the_terrace_eV": {"r²SCAN+rVV10": -0.28, "PBEsol": -0.32, "RPBE": -0.34}, "change_in_the_work_function_eV": {"PBEsol": 0.45}, "neighbours_from_the_guest_ang": ["Cu 1.29 -0.60 -1.31", "Cu -1.29 -0.60 -1.31", "Cu 0.00 -2.81 -1.35"]}, {"site": 5, "place": "at the step, in an hcp hollow", "nearest_atoms": "1 Cu of the edge at 2.03 Å and 2 Cu of the terrace at 2.11 Å", "beyond_the_edge_ang": -1.35, "above_the_edge_ang": 1.4, "energy_above_this_place's_lowest_in_the_relaxations_eV": {"PBEsol": 0.29}}, {"site": 6, "place": "at the step", "nearest_atoms": "1 Cu of the edge at 1.98 Å and 1 Cu of the terrace at 2.07 Å", "beyond_the_edge_ang": 1.99, "above_the_edge_ang": -0.06, "energy_above_this_place's_lowest_in_the_relaxations_eV": {"PBEsol": 0.46}}, {"site": 7, "place": "at the step", "nearest_atoms": "1 Cu of the edge at 1.80 Å", "beyond_the_edge_ang": 0.86, "above_the_edge_ang": 1.49, "energy_above_this_place's_lowest_in_the_relaxations_eV": {"PBEsol": 0.51}}], "clean_slab_in_PBEsol": {"work_function_eV": 4.74, "atom_of_the_terrace": {"neighbours_within_3.0_ang": 9, "filled_d_states'_centre_relative_to_the_Fermi_level_eV": -2.63}, "atom_of_the_foot": {"neighbours_within_3.0_ang": 11, "filled_d_states'_centre_relative_to_the_Fermi_level_eV": -2.85}, "atom_of_the_edge": {"neighbours_within_3.0_ang": 7, "filled_d_states'_centre_relative_to_the_Fermi_level_eV": -2.46}}, "bulk_lattices_ang": {"r²SCAN+rVV10": {"a": 3.571}, "PBEsol": {"a": 3.57}, "RPBE": {"a": 3.677}}, "run_times": ["r²SCAN+rVV10 fit of a bulk lattice, in VASP (1 atoms): 269 s on 16 vCPUs (AMD EPYC).", "PBEsol fit of a bulk lattice, in VASP (1 atoms): 50 s on 16 vCPUs (AMD EPYC).", "RPBE fit of a bulk lattice, in VASP (1 atoms): 55 s on 16 vCPUs (AMD EPYC).", "PBEsol relaxation of a slab, in VASP (27 atoms): 444 s on 16 vCPUs (AMD EPYC).", "PBEsol relaxation of a slab, in VASP, 11 runs (82 atoms): 454 to 3,982 s each on 32 vCPUs (AMD EPYC, Intel Xeon).", "PBEsol relaxation of a slab, in VASP, which ended unfinished, 5 runs (82 atoms): 1,507 to 2,097 s each on 32 vCPUs (AMD EPYC).", "PBEsol single point of a slab, in VASP, 5 runs (81 to 82 atoms): 619 to 3,317 s each on 32 vCPUs (AMD EPYC).", "r²SCAN+rVV10 single point of a slab, in VASP, 3 runs (82 atoms): 1,593 to 2,223 s each on 32 vCPUs (AMD EPYC).", "RPBE single point of a slab, in VASP, 3 runs (82 atoms): 1,150 to 1,214 s each on 32 vCPUs (AMD EPYC)."]}